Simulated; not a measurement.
{"series": "Wet etching by HO₂⁻, as an oxidant, with 3 further water molecules: MH₂ with two M′H₃ groups, one of which leaves", "what_changes": "the elements M and M′", "about": "These values are gathered from the members' own records, and the series may have further members that aren't given here. A pair of members is compared in the methods that have both. The methods disagree on it if two put it in opposite orders, each by more than any stated margin, and it's otherwise too close to tell if one is within that margin. Signs are counted likewise. A percentage is null where the mean size is within the margin. Agreement between methods doesn't show that they're right.", "quantities": [{"quantity": "the free-energy barrier at 25 °C, in kJ/mol, as the largest rise from the separate reactants, their complex or an intermediate", "methods_and_checks": ["Each cluster is a free molecule, whose name gives the bond that breaks after a dash, or as atoms 1 and 2 of its SMILES, and one step's rate isn't a film's etch rate. The functionals' values are def2-TZVPD single points by PySCF 2.15.1, in SMD water unless another continuum is named, on B3LYP-D4's structures, which a learned potential proposed, and with B3LYP-D4's vibrations. Any CCSD(T) is Psi4 1.11's DLPNO, with MP2's correction to the basis limit and ωB97M-V's solvation. The separate reactants are the cluster alone, and the etchant with its waters, each at 1 mol/L but for water, which is pure. Every method's barrier is along the path whose top is the lowest found by ωB97M-V, though it may start from a minimum beside that path, and every method's highest free energy is on that same path, which needn't be the lowest by the other methods. These calculations missed their check against measurements. ωB97M-V's barriers are 13 kJ/mol (17%) off on average for molecules in water, and order 49 of 53 clearly different pairs rightly, but its differences are about as far off as the measured ones are large. Against films' etch rates it's 27 kJ/mol (30%) off for Si, Ge and their compounds, and 44 (54%) too low for metals' oxides. It orders only 24 of 35 clear pairs of films rightly, and wrongly makes nitride faster than silica in dilute HF, and Ge slower than Si in H₂O₂.", "In our oxidations by peroxides, ωB97M-V is on average 14 kJ/mol (about 12% of the barrier) above CCSD(T) at 100 highest saddles whose O–O is over 1.7 Å, by up to 49, but on average level with it at 292 shorter ones. So a barrier with a long O–O is probably too high, and its choice between two mechanisms with unlike O–O lengths is unreliable.", "The products' complex is the lowest oxidised form that was found, which may lie further steps beyond the last saddle."], "members": [{"member": "SiH₂(SiH₃)–SiH₃", "note": "Oxidation in several steps.", "ωB97M-V": 62.1, "PBE0-D3(BJ)": 55.7, "r²SCAN-D4": 40.2, "LC-ωPBE-D3(BJ)": 87.9, "CCSD(T)": 55.9, "ωB97M-V in C-PCM": 55.3}, {"member": "SiH₂(GeH₃)–GeH₃", "note": "Oxidation in several steps.", "ωB97M-V": 70.4, "PBE0-D3(BJ)": 60.3, "r²SCAN-D4": 41.1, "LC-ωPBE-D3(BJ)": 100.0, "CCSD(T)": 58.9, "ωB97M-V in C-PCM": 61.4}, {"member": "GeH₂(SiH₃)–SiH₃", "note": "Oxidation in several steps.", "ωB97M-V": 57.6, "PBE0-D3(BJ)": 50.1, "r²SCAN-D4": 46.1, "LC-ωPBE-D3(BJ)": 84.0, "CCSD(T)": 52.4, "ωB97M-V in C-PCM": 50.2}, {"member": "GeH₂(GeH₃)–GeH₃", "note": "Oxidation in one step.", "ωB97M-V": 134.1, "PBE0-D3(BJ)": 122.6, "r²SCAN-D4": 92.2, "LC-ωPBE-D3(BJ)": 164.1, "CCSD(T)": 128.3, "ωB97M-V in C-PCM": 126.3}], "agreement": {"margin": 4.0, "all methods": {"on_each_member's_sign": {"agree": 4, "disagree": 0}, "on_each_pair's_order": {"agree": 3, "disagree": 2, "too_close_to_tell": 1}}, "PBE0-D3(BJ) against ωB97M-V": {"on_each_member's_sign": {"agree": 4, "disagree": 0}, "on_each_pair's_order": {"agree": 6, "disagree": 0}, "mean_difference": -8.88, "mean_absolute_difference_as_percent_of_the_mean_size": 11.0, "mean_absolute_difference_in_changes_between_members_as_percent_of_their_mean_size": 7.5}, "r²SCAN-D4 against ωB97M-V": {"on_each_member's_sign": {"agree": 4, "disagree": 0}, "on_each_pair's_order": {"agree": 3, "disagree": 2, "too_close_to_tell": 1}, "mean_difference": -26.1, "mean_absolute_difference_as_percent_of_the_mean_size": 32.3, "mean_absolute_difference_in_changes_between_members_as_percent_of_their_mean_size": 41.5}, "LC-ωPBE-D3(BJ) against ωB97M-V": {"on_each_member's_sign": {"agree": 4, "disagree": 0}, "on_each_pair's_order": {"agree": 5, "disagree": 0, "too_close_to_tell": 1}, "mean_difference": 27.9, "mean_absolute_difference_as_percent_of_the_mean_size": 34.5, "mean_absolute_difference_in_changes_between_members_as_percent_of_their_mean_size": 6.6}, "CCSD(T) against ωB97M-V": {"on_each_member's_sign": {"agree": 4, "disagree": 0}, "on_each_pair's_order": {"agree": 4, "disagree": 0, "too_close_to_tell": 2}, "mean_difference": -7.17, "mean_absolute_difference_as_percent_of_the_mean_size": 8.9, "mean_absolute_difference_in_changes_between_members_as_percent_of_their_mean_size": 8.1}, "ωB97M-V in C-PCM against ωB97M-V": {"on_each_member's_sign": {"agree": 4, "disagree": 0}, "on_each_pair's_order": {"agree": 6, "disagree": 0}, "mean_difference": -7.75, "mean_absolute_difference_as_percent_of_the_mean_size": 9.6, "mean_absolute_difference_in_changes_between_members_as_percent_of_their_mean_size": 2.9}}}, {"quantity": "the path's highest free energy above the separate reactants at 25 °C, in kJ/mol", "methods_and_checks": ["Each cluster is a free molecule, whose name gives the bond that breaks after a dash, or as atoms 1 and 2 of its SMILES, and one step's rate isn't a film's etch rate. The functionals' values are def2-TZVPD single points by PySCF 2.15.1, in SMD water unless another continuum is named, on B3LYP-D4's structures, which a learned potential proposed, and with B3LYP-D4's vibrations. Any CCSD(T) is Psi4 1.11's DLPNO, with MP2's correction to the basis limit and ωB97M-V's solvation. The separate reactants are the cluster alone, and the etchant with its waters, each at 1 mol/L but for water, which is pure. Every method's barrier is along the path whose top is the lowest found by ωB97M-V, though it may start from a minimum beside that path, and every method's highest free energy is on that same path, which needn't be the lowest by the other methods. These calculations missed their check against measurements. ωB97M-V's barriers are 13 kJ/mol (17%) off on average for molecules in water, and order 49 of 53 clearly different pairs rightly, but its differences are about as far off as the measured ones are large. Against films' etch rates it's 27 kJ/mol (30%) off for Si, Ge and their compounds, and 44 (54%) too low for metals' oxides. It orders only 24 of 35 clear pairs of films rightly, and wrongly makes nitride faster than silica in dilute HF, and Ge slower than Si in H₂O₂.", "In our oxidations by peroxides, ωB97M-V is on average 14 kJ/mol (about 12% of the barrier) above CCSD(T) at 100 highest saddles whose O–O is over 1.7 Å, by up to 49, but on average level with it at 292 shorter ones. So a barrier with a long O–O is probably too high, and its choice between two mechanisms with unlike O–O lengths is unreliable.", "The products' complex is the lowest oxidised form that was found, which may lie further steps beyond the last saddle."], "members": [{"member": "SiH₂(SiH₃)–SiH₃", "ωB97M-V": 62.1, "PBE0-D3(BJ)": 55.7, "r²SCAN-D4": 40.2, "LC-ωPBE-D3(BJ)": 87.9, "CCSD(T)": 55.9, "ωB97M-V in C-PCM": 55.3}, {"member": "SiH₂(GeH₃)–GeH₃", "ωB97M-V": 70.4, "PBE0-D3(BJ)": 60.3, "r²SCAN-D4": 41.1, "LC-ωPBE-D3(BJ)": 100.0, "CCSD(T)": 58.9, "ωB97M-V in C-PCM": 61.4}, {"member": "GeH₂(SiH₃)–SiH₃", "ωB97M-V": 57.6, "PBE0-D3(BJ)": 50.1, "r²SCAN-D4": 46.1, "LC-ωPBE-D3(BJ)": 84.0, "CCSD(T)": 52.4, "ωB97M-V in C-PCM": 50.2}, {"member": "GeH₂(GeH₃)–GeH₃", "ωB97M-V": 134.1, "PBE0-D3(BJ)": 122.6, "r²SCAN-D4": 92.2, "LC-ωPBE-D3(BJ)": 164.1, "CCSD(T)": 128.3, "ωB97M-V in C-PCM": 126.3}], "agreement": {"margin": 4.0, "all methods": {"on_each_member's_sign": {"agree": 4, "disagree": 0}, "on_each_pair's_order": {"agree": 3, "disagree": 2, "too_close_to_tell": 1}}, "PBE0-D3(BJ) against ωB97M-V": {"on_each_member's_sign": {"agree": 4, "disagree": 0}, "on_each_pair's_order": {"agree": 6, "disagree": 0}, "mean_difference": -8.88, "mean_absolute_difference_as_percent_of_the_mean_size": 11.0, "mean_absolute_difference_in_changes_between_members_as_percent_of_their_mean_size": 7.5}, "r²SCAN-D4 against ωB97M-V": {"on_each_member's_sign": {"agree": 4, "disagree": 0}, "on_each_pair's_order": {"agree": 3, "disagree": 2, "too_close_to_tell": 1}, "mean_difference": -26.1, "mean_absolute_difference_as_percent_of_the_mean_size": 32.3, "mean_absolute_difference_in_changes_between_members_as_percent_of_their_mean_size": 41.5}, "LC-ωPBE-D3(BJ) against ωB97M-V": {"on_each_member's_sign": {"agree": 4, "disagree": 0}, "on_each_pair's_order": {"agree": 5, "disagree": 0, "too_close_to_tell": 1}, "mean_difference": 27.9, "mean_absolute_difference_as_percent_of_the_mean_size": 34.5, "mean_absolute_difference_in_changes_between_members_as_percent_of_their_mean_size": 6.6}, "CCSD(T) against ωB97M-V": {"on_each_member's_sign": {"agree": 4, "disagree": 0}, "on_each_pair's_order": {"agree": 4, "disagree": 0, "too_close_to_tell": 2}, "mean_difference": -7.17, "mean_absolute_difference_as_percent_of_the_mean_size": 8.9, "mean_absolute_difference_in_changes_between_members_as_percent_of_their_mean_size": 8.1}, "ωB97M-V in C-PCM against ωB97M-V": {"on_each_member's_sign": {"agree": 4, "disagree": 0}, "on_each_pair's_order": {"agree": 6, "disagree": 0}, "mean_difference": -7.75, "mean_absolute_difference_as_percent_of_the_mean_size": 9.6, "mean_absolute_difference_in_changes_between_members_as_percent_of_their_mean_size": 2.9}}}]}